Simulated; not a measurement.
{"formula": "As2Te2O9", "space_group": "Cc", "property": "effective masses", "method": {"name": "r²SCAN without spin–orbit coupling or phonons, as the bare bands' conductivity masses, averaged over each edge's carriers at 300 K", "program": "The DFT code and BoltzTraP2 26.3.1", "known_error": "We have no test on bands as narrow as its holes', whose masses depend strongly on the functional, and whose real carriers often hop as small polarons, while in our tests the electrons' masses of 12 semiconductors were 8% off HSE06's."}, "notes": ["A carrier's mass is the harmonic mean over directions.", "The distance to the next band is the least at one k-point, among the states within 0.1 eV of the edge.", "A density-of-states mass gives the effective density of states at 300 K, and can lie under the conductivity mass where a band isn't parabolic.", "Spin–orbit coupling on its heavy atoms can change the masses markedly.", "Coordinates of k are in the reciprocal axes of the conventional cell.", "The remaining notes are on the crystal's structure and ground state.", "The gap in r²SCAN is typically 20 to 30% too narrow, by our tests."], "values": {"electron_mass_mₑ": 0.94, "electron_masses_by_direction_mₑ": {"at 19° from a": 0.67, "along b": 0.83, "at 19° from the normal to the ab plane": 2.0}, "electron_density_of_states_mass_mₑ": 0.98, "effective_density_of_conduction_states_at_300_K_per_cm3": 2.4e+19, "conduction_bottom_at": "Γ", "distance_to_the_next_conduction_band_eV": 0.17, "hole_mass_mₑ": 3.7, "hole_masses_by_direction_mₑ": {"along b": 3.2, "at 4° from a": 3.4, "at 4° from the normal to the ab plane": 5.0}, "hole_density_of_states_mass_mₑ": 3.3, "effective_density_of_valence_states_at_300_K_per_cm3": 1.5e+20, "valence_top_at": "zone-boundary point k = (0, 1, 0)", "distance_to_the_next_valence_band_eV": 0.02}, "structure": {"cell": {"a": 5.562, "b": 14.016, "c": 9.927, "beta": 104.42}, "sites": [["As", "4a", 0, 0.0935, 0], ["As", "4a", 0.0626, 0.1878, 0.586], ["Te", "4a", 0.0276, 0.4645, 0.0559], ["Te", "4a", 0.2635, 0.2079, 0.2923], ["O", "4a", 0.0128, 0.1951, 0.4107], ["O", "4a", 0.0156, 0.2067, 0.9474], ["O", "4a", 0.0345, 0.294, 0.6602], ["O", "4a", 0.0881, 0.0924, 0.1769], ["O", "4a", 0.1932, 0.02, 0.9412], ["O", "4a", 0.2073, 0.4481, 0.4397], ["O", "4a", 0.3555, 0.1456, 0.6459], ["O", "4a", 0.3607, 0.3893, 0.1312], ["O", "4a", 0.483, 0.1121, 0.391]], "relaxed_in": "r²SCAN", "starting_structure": "a guess, made by putting other elements into another crystal's structure, and relaxing or resizing it with learned potentials"}, "ground_state": {"method": "r²SCAN", "program": "dft", "energy_above_hull_meV_per_atom": 9, "magnetic_order": "none"}, "run_times": {"this_property": ["r²SCAN single point with band energies, 5 runs (26 atoms, 30 k-points): from 27 s (bands at 53 k-points) to 81 s (bands at 320 k-points) on 16 vCPUs (AMD EPYC), summing to 5.2 min.", "BoltzTraP2, band interpolation and Boltzmann transport (26 atoms, 6 bands, 455 irreducible k-points): 6 s on 4 vCPUs (AMD EPYC).", "Together these used 84 vCPU-minutes."]}}